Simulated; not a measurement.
{"material": "Pa-3 PdAs₂(100) on P4/nmm SnO(001)", "family": "metals on semiconductors and insulators", "design": {"substrate": "SnO", "film": "PdAs2", "fit": 1}, "method": "One abrupt interface between two stoichiometric slabs in vacuum, at 0 K, with the film strained to the substrate. Indices are on the axes of each space group's standard setting. Each crystal was relaxed beforehand in r²SCAN+rVV10 in VASP. The learned potential PET-MAD ranked its faces and endings, and with D3 chose the arrangement, and but for magnetic metals and some other magnets set the film's thinning and inner displacements and each slab's far face, which DFT holds as they are. r²SCAN+rVV10 in our DFT code (PAW, 480 eV, dipole correction) relaxed up to 6 Å on each side of the interface, and the same atoms of each slab alone, for up to three pairs of endings. The values are those of the pair with the highest work of separation less the cost of its two cuts, which is the potential's less what the bare slabs gain in DFT. Band edges are those of the unstrained bulk crystals in HSE06, plus any spin–orbit shift from r²SCAN in VASP, lined up by the atoms' potentials in each slab's middle, and followed to the interface along any field there.", "check_against_measurements": {"summary": "The barriers were compared with published measurements on 249 pairs, whatever face was measured and with a pair's two barriers related by its measured gap, and were 0.45 eV off for electrons and 0.53 for holes (root mean square), with the largest misses on wide gaps. Their differences between two substrates under one metal beat predicting none, though for electrons only narrowly without the gaps of over 5 eV, but those between two metals on one substrate didn't: they were 0.44 eV off against 0.38, though 70% of those measured at 0.2 eV or more had the right sign. The works were compared with those of 62 pairs, mostly from liquid drops on ceramics or glass and then raised by 28% (the median by which the solid metals' calculated surface energies exceed their liquids' measured surface tensions), and were 0.76 J/m² too high on average, most of all on nitrides, SiC and diamond, and their differences were worse than predicting none (1.04 against 0.54 J/m²). The dipole is unchecked. Where two metals' barriers were calculated to differ by 0.65 eV or more, the measured difference was typically a third of that, so a ranking of metals is the calculation's, and may not hold in real contacts. The 25 electron barriers that were calculated at 0.6 eV or less, with 1.5 eV or more for holes, were 0.5 eV too low on average. About a fifth of the library was added after this comparison: most of its magnets, ordered alloys and semimetals, every crystal of over 24 atoms, and those with Pr, Nd or a noble gas. Eleven electron barriers with those metals, seven of them Cr's, were then 0.77 eV off, or 0.43 without Cr on BN, which was 2.2 eV too low. Three more were stopped unfinished.", "properties": {"electron barrier": {"bar": "missed, with an error in a change of substrate of 0.63 eV, against a bar of 0.40 and 1.31 for predicting no change", "least_change_taken_as_resolved": "0.65 eV"}, "hole barrier": {"bar": "missed, with an error in a change of substrate of 0.80 eV, against a bar of 0.40 and 1.71 for predicting no change", "least_change_taken_as_resolved": "0.8 eV"}}, "failed": {"a barrier's change between two metals on one substrate": "an error of 0.44 eV, against a bar of 0.40 and 0.38 for predicting no change", "work of separation": "an error in a change of 1.04 J/m², against a bar of 0.45 and 0.54 for predicting no change"}}, "known_limit": "Against measurements of liquid metals on crystals with a gap, this method's works of separation did worse than predicting no change. They are those of ideal, clean faces, and can be many times the measured ones, above all on diamond, SiC and nitrides.", "warnings": ["Nothing tests how far the two crystals would react in time, or whether this interface could be grown. Other faces, endings or oxygen contents can give very different values."], "caution": "Some of these results are doubtful; see the notes after them.", "substrate": {"formula": "SnO", "space_group": "P4/nmm", "lattice_lengths_A": [3.797, 3.797, 4.771], "face": "(001)", "cells_in_the_ending": 1, "outer_planes_before_relaxing": "Sn, O₂ at 1.2 Å, Sn at 2.3 Å", "on_the_relaxed_bare_face": "each element's outermost atom lies at a depth of 0.0 Å for Sn and 1.2 Å for O", "hse06_gap_eV": 0.24, "r2scan_rvv10_gap_without_spin_orbit_coupling_eV": -0.01, "spin_orbit_coupling_included": true, "bare_ionisation_energy_eV": 4.36, "bare_electron_affinity_eV": 4.12}, "film": {"formula": "PdAs2", "space_group": "Pa-3", "lattice_lengths_A": [6.01, 6.01, 6.01], "face": "(100)", "cells_in_the_ending": 1, "outer_planes_before_relaxing": "As₂, Pd₂ at 0.7 Å, As₂ at 1.4 Å", "on_the_relaxed_bare_face": "each element's outermost atom lies at a depth of 0.0 Å for As and 0.7 Å for Pd", "note": "The lattice lengths are the unstrained crystal's, and the bare levels the strained film's.", "bare_work_function_eV": 5.1}, "fit": "2 cells of PdAs₂(100) on 5 of SnO(001), with [01-1] along [120], in 72.1 Å² and 148 atoms; the film is strained by −0.1% and −0.1% in the plane and +0.2% along its normal", "values": {"electron_barrier_eV": -0.16, "hole_barrier_eV": 0.41, "work_of_separation_J_per_m2": 0.62, "shortest_distance_across_A": 2.58, "interface_dipole_eV": 1.14}, "standard_errors": {"electron_barrier_eV": 0.2, "hole_barrier_eV": 0.2, "interface_dipole_eV": 0.2}, "definitions": {"electron_barrier_eV": "The substrate's conduction edge less the Fermi level.", "hole_barrier_eV": "The Fermi level less the substrate's valence edge.", "work_of_separation_J_per_m2": "The energy to part the interface into two relaxed slabs, with the film still strained.", "shortest_distance_across_A": "The shortest distance between an atom of the substrate and one of the film.", "interface_dipole_eV": "How far joining raises the film's levels against the substrate's, from where a common vacuum level puts them.", "standard_errors": "Rough allowances for tied endings, a field in a slab, charge in r²SCAN's bands or a semimetal's gap on the k-mesh. They aren't statistical, and leave out the method's own error."}, "search": ["the learned potential PET-MAD, with D3's dispersion, relaxed 32 placings, and has a work of separation of 0.73 J/m² for this one", "SnO ends, before relaxing and in one cell of its face, in Sn, O₂ at 1.2 Å, Sn at 2.3 Å", "PdAs₂ ends, before relaxing and in one cell of its face, in As₂, Pd₂ at 0.7 Å, As₂ at 1.4 Å"], "other_endings": [], "bonding": "shortest distance across 2.58 Å (As–Sn, the film's atom first); contacts within 1.17 times their covalent radii and 0.7 Å of both atoms' shortest: As–Sn 5.5 per nm² at 2.58–2.98 Å, Pd–Sn 5.5 per nm² at 2.76–3.14 Å", "structure": {"cell_A": [[3.797, 7.594, 0.0], [-7.594, 3.797, 0.0], [0.0, 0.0, 48.0]], "symbols": "Sn O O Sn Sn O O Sn Sn O O Sn Sn O O Sn Sn O O Sn Sn O O Sn Sn O O Sn Sn O O Sn Sn O O Sn Sn O O Sn Sn O O Sn Sn O O Sn Sn O O Sn Sn O O Sn Sn O O Sn Sn O O Sn Sn O O Sn Sn O O Sn Sn O O Sn Sn O O Sn Sn O O Sn Sn O O Sn Sn O O Sn Sn O O Sn Sn O O Sn As As Pd Pd As As As As Pd Pd As As As As Pd Pd As As As As Pd Pd As As As As Pd Pd As As As As Pd Pd As As As As Pd Pd As As As As Pd Pd As As", "substrate_atoms": 100, "positions_from_the_learned_potential_A": [[-3.8, 5.7, 6.98], [-3.8, 3.8, 8.14], [-1.9, 5.7, 8.14], [-1.9, 3.8, 9.3], [-3.8, 5.7, 11.89], [-3.8, 3.8, 13.04], [-1.9, 5.7, 13.04], [-1.9, 3.8, 14.19], [-3.8, 5.7, 16.66], [-3.8, 3.8, 17.81], [-1.9, 5.7, 17.81], [-1.9, 3.8, 18.96], [-3.8, 5.7, 21.43], [-3.8, 3.8, 22.58], [-1.9, 5.7, 22.58], [-1.9, 3.8, 23.73], [-3.76, 5.71, 26.19], [-3.81, 3.82, 27.42], [-1.89, 5.65, 27.33], [-1.92, 3.82, 28.35], [-3.8, 9.5, 6.98], [-3.8, 7.6, 8.14], [-1.9, 9.5, 8.14], [-1.9, 7.6, 9.3], [-3.8, 9.49, 11.89], [-3.8, 7.59, 13.04], [-1.9, 9.49, 13.04], [-1.9, 7.59, 14.19], [-3.8, 9.49, 16.66], [-3.8, 7.59, 17.81], [-1.9, 9.49, 17.81], [-1.9, 7.59, 18.96], [-3.8, 9.49, 21.43], [-3.8, 7.59, 22.58], [-1.9, 9.49, 22.58], [-1.9, 7.59, 23.73], [-3.74, 9.53, 26.33], [-3.77, 7.57, 27.42], [-1.88, 9.51, 27.58], [-1.88, 7.58, 28.7], [-0.0, 1.9, 6.98], [-0.01, 0.0, 8.14], [-5.7, 5.7, 8.14], [-5.7, 3.8, 9.3], [-0.0, 1.9, 11.89], [0.0, 0.0, 13.04], [-5.7, 5.7, 13.04], [-5.7, 3.8, 14.19], [-0.0, 1.9, 16.66], [0.0, 0.0, 17.81], [-5.7, 5.7, 17.81], [-5.7, 3.8, 18.96], [-0.0, 1.9, 21.43], [0.0, 0.0, 22.58], [-5.7, 5.7, 22.58], [-5.7, 3.8, 23.73], [-0.04, 1.82, 26.24], [-7.55, 3.83, 27.49], [-5.68, 5.71, 27.35], [-5.66, 3.83, 28.59], [-0.0, 5.7, 6.98], [-0.01, 3.8, 8.14], [1.89, 5.7, 8.14], [1.89, 3.8, 9.3], [-0.0, 5.7, 11.89], [-0.0, 3.8, 13.04], [1.9, 5.7, 13.04], [1.9, 3.8, 14.19], [-0.0, 5.7, 16.66], [-0.0, 3.8, 17.81], [1.9, 5.7, 17.81], [1.9, 3.8, 18.96], [-0.0, 5.7, 21.43], [-0.0, 3.8, 22.58], [1.9, 5.7, 22.58], [1.9, 3.8, 23.73], [0.02, 5.76, 26.22], [0.0, 3.77, 27.41], [1.92, 5.64, 27.4], [-5.69, 7.56, 28.32], [-3.8, 1.9, 6.98], [-0.01, 7.6, 8.14], [-1.9, 1.9, 8.14], [1.89, 7.6, 9.3], [-0.0, 9.49, 11.89], [-0.0, 7.59, 13.04], [-1.9, 1.9, 13.04], [1.9, 7.59, 14.19], [-0.0, 9.49, 16.66], [-0.0, 7.59, 17.81], [-1.9, 1.9, 17.81], [1.9, 7.59, 18.96], [-0.0, 9.49, 21.43], [-0.0, 7.59, 22.58], [-1.9, 1.9, 22.58], [1.9, 7.59, 23.73], [-0.04, 9.42, 26.31], [-0.02, 7.55, 27.43], [-1.92, 1.93, 27.44], [1.89, 7.56, 28.76], [-0.3, 1.32, 41.02], [1.11, 6.58, 41.02], [-2.27, 4.69, 40.26], [-0.34, 8.4, 40.26], [-2.16, 2.23, 39.78], [0.17, 4.73, 39.78], [-6.55, 5.63, 38.03], [2.49, 6.97, 38.03], [-5.16, 3.66, 37.36], [-1.37, 1.79, 37.35], [0.04, 9.32, 36.67], [-1.41, 4.18, 36.67], [-0.45, 1.34, 35.06], [1.0, 6.48, 35.07], [-2.32, 4.63, 34.34], [-0.41, 8.43, 34.36], [-2.26, 2.22, 33.71], [0.09, 4.7, 33.73], [-6.56, 5.61, 31.98], [2.53, 7.0, 32.07], [-5.17, 3.66, 31.25], [-1.35, 1.79, 31.44], [0.1, 9.32, 30.59], [-1.28, 4.15, 30.83], [-2.19, 7.01, 41.02], [-4.58, 4.68, 41.02], [-4.17, 10.38, 40.26], [-6.03, 6.5, 40.26], [-4.06, 7.93, 39.78], [-5.53, 2.83, 39.78], [-0.85, 7.53, 38.03], [-3.2, 5.07, 38.03], [0.54, 5.56, 37.36], [-3.26, 7.48, 37.35], [-5.66, 7.42, 36.67], [-3.31, 9.88, 36.67], [-2.36, 7.02, 35.06], [-4.72, 4.55, 35.02], [-4.19, 10.33, 34.36], [-6.09, 6.52, 34.33], [-4.1, 7.92, 33.68], [-1.79, 10.39, 33.6], [-0.79, 7.59, 32.02], [-3.22, 5.07, 31.95], [0.58, 5.64, 31.42], [-3.17, 7.49, 31.35], [-5.56, 7.55, 30.88], [-3.4, 9.86, 30.6]], "relaxed_positions_A": [[-3.8, 5.7, 6.98], [-3.8, 3.8, 8.14], [-1.9, 5.7, 8.14], [-1.9, 3.8, 9.3], [-3.8, 5.7, 11.89], [-3.8, 3.8, 13.04], [-1.9, 5.7, 13.04], [-1.9, 3.8, 14.19], [-3.8, 5.7, 16.66], [-3.8, 3.8, 17.81], [-1.9, 5.7, 17.81], [-1.9, 3.8, 18.96], [-3.8, 5.7, 21.43], [-3.8, 3.8, 22.58], [-1.9, 5.7, 22.58], [-1.9, 3.8, 23.73], [-3.79, 5.71, 26.14], [-3.88, 3.82, 27.33], [-1.94, 5.63, 27.29], [-1.97, 3.79, 28.31], [-3.8, 9.5, 6.98], [-3.8, 7.6, 8.14], [-1.9, 9.5, 8.14], [-1.9, 7.6, 9.3], [-3.8, 9.49, 11.89], [-3.8, 7.59, 13.04], [-1.9, 9.49, 13.04], [-1.9, 7.59, 14.19], [-3.8, 9.49, 16.66], [-3.8, 7.59, 17.81], [-1.9, 9.49, 17.81], [-1.9, 7.59, 18.96], [-3.8, 9.49, 21.43], [-3.8, 7.59, 22.58], [-1.9, 9.49, 22.58], [-1.9, 7.59, 23.73], [-3.72, 9.57, 26.33], [-3.75, 7.57, 27.38], [-1.88, 9.47, 27.62], [-1.94, 7.53, 28.66], [-0.0, 1.9, 6.98], [-0.01, 0.0, 8.14], [-5.7, 5.7, 8.14], [-5.7, 3.8, 9.3], [0.0, 1.9, 11.89], [0.0, 0.0, 13.04], [-5.7, 5.7, 13.04], [-5.7, 3.8, 14.19], [0.0, 1.9, 16.66], [0.0, 0.0, 17.81], [-5.7, 5.7, 17.81], [-5.7, 3.8, 18.96], [0.0, 1.9, 21.43], [0.0, 0.0, 22.58], [-5.7, 5.7, 22.58], [-5.7, 3.8, 23.73], [-0.08, 1.82, 26.22], [-7.43, 3.85, 27.37], [-5.68, 5.78, 27.28], [-5.69, 3.87, 28.56], [-0.0, 5.7, 6.98], [-0.01, 3.8, 8.14], [1.89, 5.7, 8.14], [1.89, 3.8, 9.3], [0.0, 5.7, 11.89], [0.0, 3.8, 13.04], [1.9, 5.7, 13.04], [1.9, 3.8, 14.19], [0.0, 5.7, 16.66], [0.0, 3.8, 17.81], [1.9, 5.7, 17.81], [1.9, 3.8, 18.96], [0.0, 5.7, 21.43], [0.0, 3.8, 22.58], [1.9, 5.7, 22.58], [1.9, 3.8, 23.73], [0.03, 5.75, 26.24], [-0.01, 3.8, 27.4], [1.94, 5.62, 27.36], [-5.68, 7.58, 28.28], [-3.8, 1.9, 6.98], [-0.01, 7.6, 8.14], [-1.9, 1.9, 8.14], [1.89, 7.6, 9.3], [0.0, 9.49, 11.89], [0.0, 7.59, 13.04], [-1.9, 1.9, 13.04], [1.9, 7.59, 14.19], [0.0, 9.49, 16.66], [0.0, 7.59, 17.81], [-1.9, 1.9, 17.81], [1.9, 7.59, 18.96], [0.0, 9.49, 21.43], [0.0, 7.59, 22.58], [-1.9, 1.9, 22.58], [1.9, 7.59, 23.73], [-0.06, 9.38, 26.33], [-0.08, 7.51, 27.49], [-1.95, 2.0, 27.3], [1.67, 7.4, 29.12], [-0.27, 1.35, 40.98], [1.14, 6.62, 40.98], [-2.24, 4.72, 40.22], [-0.31, 8.44, 40.22], [-2.13, 2.27, 39.74], [0.2, 4.77, 39.74], [-6.52, 5.67, 37.99], [2.52, 7.01, 37.99], [-5.13, 3.7, 37.32], [-1.34, 1.82, 37.31], [0.07, 9.35, 36.63], [-1.39, 4.22, 36.63], [-0.46, 1.39, 35.02], [1.0, 6.46, 35.01], [-2.3, 4.66, 34.32], [-0.38, 8.45, 34.33], [-2.26, 2.26, 33.67], [0.09, 4.7, 33.64], [-6.52, 5.65, 31.95], [2.57, 7.04, 32.06], [-5.16, 3.69, 31.27], [-1.31, 1.82, 31.39], [0.14, 9.4, 30.57], [-1.24, 4.2, 30.79], [-2.17, 7.05, 40.98], [-4.56, 4.72, 40.98], [-4.14, 10.42, 40.22], [-6.0, 6.54, 40.22], [-4.03, 7.96, 39.74], [-5.5, 2.87, 39.74], [-0.83, 7.57, 37.99], [-3.17, 5.11, 37.99], [0.57, 5.6, 37.32], [-3.24, 7.52, 37.31], [-5.63, 7.45, 36.63], [-3.28, 9.91, 36.63], [-2.34, 7.06, 35.02], [-4.69, 4.58, 35.0], [-4.18, 10.37, 34.34], [-6.08, 6.54, 34.31], [-4.1, 7.94, 33.67], [-1.79, 10.42, 33.6], [-0.75, 7.64, 31.98], [-3.18, 5.1, 31.93], [0.62, 5.71, 31.31], [-3.14, 7.52, 31.33], [-5.53, 7.57, 30.85], [-3.36, 9.89, 30.61]], "largest_force_eV_per_A": 0.017}, "notes_on_the_results": {"warnings": ["r²SCAN all but closes SnO's gap, so its edges are less sure.", "The Fermi level has reached r²SCAN's own conduction band, whose carriers hold it back, so the barriers are less sure. The edges are read just behind the relaxed atoms.", "A negative barrier's size isn't reliable, since the edges were corrected after the charge had settled, and the k-mesh misses the band's extremum. It means that there is little or no barrier, and that the other is about the gap."]}, "run_times": ["structure search with the learned potential PET-MAD and D3 (148 atoms): 301 s on 16 vCPUs (AMD EPYC).", "r²SCAN+rVV10 potentials and edges of a bulk crystal in our DFT code (4 atoms): 7 s on 16 vCPUs (Intel Xeon).", "HSE06 band edges of a bulk crystal in our DFT code (4 atoms): 8 s on 16 vCPUs (AMD EPYC).", "r²SCAN+rVV10 relaxation of a slab in our DFT code, 3 runs (48 to 148 atoms): 82 to 2,816 s each on 16 vCPUs (AMD EPYC, Intel Xeon).", "r²SCAN+rVV10 single point of a slab in our DFT code, 3 runs (48 to 148 atoms): 99 to 451 s each on 16 vCPUs (AMD EPYC, Intel Xeon)."]}